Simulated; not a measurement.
{"formula": "CuRuF7", "space_group": "Imma", "property": "magnetic ground state among collinear orders", "method": {"name": "r²SCAN", "program": "dft", "known_error": "On insulators without a U in our tests, it told rightly whether a magnet has a net moment or is an antiferromagnet in 124 of 135, missed measured ordered moments by 0.4 μB on average, and gave an order to 9 of 22 that really have none. Its competing phases and elements may have used one too. Put on one zero, their energies agreed within 0.13 meV per atom in nine of ten, but about one magnetic run in fifty ended in another state."}, "notes": ["The moments are spins alone, and a site's is that within a sphere whose radius is about 0.4 of its atom's shortest bond. That holds only a third to three quarters of a 4d or 5d ion's spin.", "A label such as F2 counts that element's sites, in the structure's order."], "caution": "Some of these results are doubtful; see the notes after them.", "values": {"magnetic_order": "antiferromagnetic", "kind_of_order_is_decided_in_this_method": true, "net_moment_μB_per_formula_unit": 0.0, "site_moments_μB": {"Cu": [0.76, -0.76], "Ru": [1.55, -1.55], "F2": [0.18, -0.18], "F3": [0.11, -0.11, 0.06, -0.06]}, "list_of_orders": [{"order": "the ground state's order (spins opposed in all of the Cu–Cu pairs at 3.49 Å, half of the Cu–Ru pairs at 3.70 Å, all of the Ru–Ru pairs at 4.90 Å and all at 5.55 Å)", "energy_meV_per_magnetic_atom": -14.0}, {"order": "spins opposed in all of the Cu–Cu pairs at 3.49 Å, half of the Cu–Ru pairs at 3.70 Å, none of the Ru–Ru pairs at 4.90 Å and all at 5.55 Å", "energy_meV_per_magnetic_atom": -13.6}, {"order": "spins opposed in all of the Cu–Cu pairs at 3.49 Å, half of the Cu–Ru pairs at 3.70 Å, all of the Ru–Ru pairs at 4.90 Å and none at 5.55 Å", "energy_meV_per_magnetic_atom": -12.5}, {"order": "parallel spins", "energy_meV_per_magnetic_atom": 0}, {"order": "Cu opposed to Ru (spins opposed in none of the Cu–Cu pairs at 3.49 Å, all of the Cu–Ru pairs at 3.70 Å, none of the Ru–Ru pairs at 4.90 Å and none at 5.55 Å)", "energy_meV_per_magnetic_atom": 2.7}]}, "structure": {"cell": {"a": 7.013, "b": 11.051, "c": 6.851}, "sites": [["Cu", "4c", 0.25, 0.25, 0.25], ["Ru", "4a", 0, 0, 0], ["F", "4e", 0, 0.25, 0.3334], ["F", "8h", 0, 0.0315, 0.7361], ["F", "16j", 0.1894, 0.1193, 0.0385]], "relaxed_in": "r²SCAN", "starting_structure": "a guess, made by putting other elements into another crystal's structure, and relaxing or resizing it with learned potentials"}, "ground_state": {"method": "r²SCAN", "program": "dft", "energy_above_hull_meV_per_atom": 0}, "notes_on_the_results": {"notes": ["By their coarse meshes of k-points, the list's energies can be several meV off.", "Spins are opposed in all of the Cu–Cu pairs at 3.51 Å and in half of the Cu–Ru pairs at 3.69 Å. The spins form alternating (110) layers, 3.0 Å apart. The pairs that F bridges at over 140° are Cu–F–Cu at 3.51 Å (144°), all opposed.", "This is the lowest state found from 12 collinear starts. The list's distances and energies, per Cu or Ru atom, are from rougher runs with fewer k-points, on the structure relaxed from parallel spins. With the two compared states relaxed and with the full k-points, this state lies 15.9 meV per Cu or Ru atom below parallel spins. The list leaves out further states, from −12.3 up.", "In its magnetic order, a distortion strains the crystal by up to 0.7% and shifts atoms by up to 0.03 Å, which is averaged out in the structure that is given. Before that averaging, Cu has 6 F (2 at 1.84, 2 at 2.07 and 2 at 2.11 Å).", "Without a U, the gap in r²SCAN of a compound with moments on an open d shell can be several times too narrow.", "The ground state leaves out spin–orbit coupling, which is strong on Ru, and can change or remove the moments, and with them the order and any gap."]}}